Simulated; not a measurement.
{"formula": "Sr(AsF3)(AsF6)2", "space_group": "P2_12_12_1", "property": "effective masses", "method": {"name": "r²SCAN without spin–orbit coupling or phonons, as the bare bands' conductivity masses, averaged over each edge's carriers at 300 K", "program": "The DFT code and BoltzTraP2 26.3.1"}, "notes": ["A carrier's mass is the harmonic mean over directions.", "The distance to the next band is the least at one k-point, among the states within 0.1 eV of the edge.", "A density-of-states mass gives the effective density of states at 300 K, and can lie under the conductivity mass where a band isn't parabolic.", "Values are capped at 50 mₑ. A heavier mass is only rough, and the interpolation's noise can make it far too light.", "Coordinates of k are in the reciprocal axes of the conventional cell.", "The remaining notes are on the crystal's structure and ground state.", "The gap of a halide in r²SCAN is typically 25 to 35% too narrow, by our tests."], "caution": "Some of these results are doubtful; see the notes after them.", "values": {"electron_mass_mₑ": 3.2, "electron_masses_by_direction_mₑ": {"along a": 1.8, "along b": 4.5, "along c": 6.6}, "electron_density_of_states_mass_mₑ": 4.5, "effective_density_of_conduction_states_at_300_K_per_cm3": 2.4e+20, "conduction_bottom_at": "near k = (0, 0.24, 0)", "distance_to_the_next_conduction_band_eV": 0.0, "hole_mass_mₑ": "over 50", "hole_masses_by_direction_mₑ": {"along a": "over 50", "along c": "over 50", "along b": "over 50"}, "hole_density_of_states_mass_mₑ": 20, "effective_density_of_valence_states_at_300_K_per_cm3": 2.2e+21, "valence_top_at": "near k = (0, 0.24, 0)", "distance_to_the_next_valence_band_eV": 0.0}, "structure": {"cell": {"a": 10.161, "b": 10.685, "c": 11.488}, "sites": [["Sr", "4a", 0.0021, 0.1353, 0.3694], ["As", "4a", 0.0452, 0.2588, 0.0193], ["As", "4a", 0.2389, 0.062, 0.6524], ["As", "4a", 0.2454, 0.5563, 0.849], ["F", "4a", -0.0109, 0.2051, 0.1561], ["F", "4a", 0.0113, 0.9104, 0.4469], ["F", "4a", 0.1441, 0.1411, 0.547], ["F", "4a", 0.128, 0.6093, 0.7556], ["F", "4a", 0.1205, 0.9505, 0.6709], ["F", "4a", 0.1559, 0.6172, 0.9677], ["F", "4a", 0.1676, 0.4132, 0.8611], ["F", "4a", 0.1751, 0.1544, 0.7599], ["F", "4a", 0.1588, 1.0127, 0.255], ["F", "4a", 0.1335, 0.4904, 0.4438], ["F", "4a", 0.1607, 0.5009, 0.2313], ["F", "4a", 0.1355, 0.8251, 0.1324], ["F", "4a", 0.1725, 0.2985, 0.3362], ["F", "4a", 0.1877, 1.0236, 0.0423], ["F", "4a", 0.2014, 0.2858, 0.0694]], "relaxed_in": "r²SCAN", "starting_structure": "a guess, made by putting other elements into another crystal's structure, and relaxing or resizing it with learned potentials"}, "ground_state": {"method": "r²SCAN", "program": "dft", "energy_above_hull_meV_per_atom": 0, "magnetic_order": "none"}, "notes_on_the_results": {"notes": ["Holes, whose edge lies at a point near k = (0, 0.24, 0): 58 mₑ along a, 60 along c and 71 along b, with a harmonic mean of 62. Their density-of-states mass, with all bands and valleys, is 20.0 mₑ. At the edge's own wavevector, the next band lies 0.02 eV lower. Among the states within 0.1 eV of the edge, that vertical distance falls to zero.", "The remaining notes are on the crystal's structure and ground state.", "The crystal's relaxation moved far from the starting structure."], "on_the_method": {"known_error": "We have no test on bands as narrow as its electrons' and holes', whose masses depend strongly on the functional, and whose real carriers often hop as small polarons."}}, "run_times": {"this_property": ["r²SCAN single point with band energies, 9 runs (76 atoms, 8 k-points): from 43 s (bands at 2 k-points) to 11 min (bands at 198 k-points) on 16 vCPUs (Intel Xeon), summing to 57 min.", "BoltzTraP2, band interpolation and Boltzmann transport (76 atoms, 16 bands, 334 irreducible k-points): 8 s on 4 vCPUs (AMD EPYC).", "Together these used 15 vCPU-hours."]}}